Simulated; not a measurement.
{"reaction": "CoCl2 + SiH3 → CoCl + SiH3Cl", "what": "Abstraction in the gas: SiH3 takes Cl from Co.", "about": "One reaction of two uncharged molecules in the gas. The first is a precursor for atomic layer or chemical vapour deposition, a fragment of one or the product of its earlier exchanges, and the other a co-reactant, etchant, by-product or radical that it may meet. Such reactions run where doses overlap, and are only analogues of those on a surface. The reaction was listed by rule, so the same pair may react faster in another way, and its molecules may never have been made. Each is taken as a monomer, though some, such as BH3 and many of Al's, dimerise. Formulas show which atoms are joined, and no multiple bonds.", "method": {"program": "PySCF 2.15.1, in Gaussian basis sets with density fitting. Elements beyond Kr have scalar-relativistic core potentials, and lighter ones no relativity.", "search": "The learned potential OrbMol-v2 searched each molecule's shapes, conformers and spins. It sought the path from random guesses with the bonds half made, and by drawing the free molecules together, and followed each saddle down on both sides. Isomers of one complex are taken to interconvert freely.", "structures": "The lowest few forms of each molecule and the lowest path's saddles were relaxed in ωB97X-D3(BJ), in def2-TZVP with def2-SVP on C and H. So were that path's intermediates, and the reactants' complex and the deepest one where the potential binds them by over 34 kJ/mol, in one whole spin. That functional also gave the harmonic vibrations (by finite differences), the dipoles, the Mayer bond orders and the Hirshfeld charges, whose free atoms are spherical, spin-restricted Hartree–Fock ones.", "energies": "Single points on those structures in def2-TZVPD, with no counterpoise correction. ωB97M-V is the main method, and each molecule has the spin that is lowest in it. Open shells are unrestricted, and so is a singlet saddle, pair's complex or molecule with a partly filled d shell, where ωB97X-D3(BJ) finds that lower. Those states were tested for stability only in that functional, from which the others start. The d⁰ molecules of Cr, Ru and Os were tested too, unless a doubt says otherwise, but are taken as open shells only where all four functionals prefer that by 8 kJ/mol or more, since exact exchange favours it. Other singlet molecules are restricted and untested. r²SCAN has no exact exchange, and usually puts barriers too low. Spin–orbit coupling is left out, but for the levels of free O, OH and halogen atoms, which are from separate first-order PBE0 runs in our DFT code.", "CCSD(T)": "On restricted Hartree–Fock orbitals with a frozen core, in def2-TZVPP, plus MP2's change on going to def2-QZVPP. It isn't extrapolated to a complete basis. Transition metals' outer s and p shells, and the d shells of Ga to Br and In to I, are correlated in these valence bases with no counterpoise correction, which overbinds their saddles and complexes (by up to 26 kJ/mol, or 39%, in a few tests in MP2).", "thermal_terms": "Ideal gases at 1 bar, of rigid rotors with unscaled harmonic vibrations, each in one conformer. The entropy of modes under about 100 cm⁻¹ is damped by Grimme's formula. All the methods share these terms.", "rates": "Transition-state theory from the free reactants over each saddle, with Eckart's tunnelling. That is in series with their meeting, as hard spheres 5 Å across, and with the products' parting, by detailed balance with such a meeting (or for a single product, with its falling apart at kT/h). They're forward rates, in the limit of high pressure, with any complex in a steady state. An error of 10 kJ/mol changes one eightfold at 300 °C. The shared entropies' error can be tenfold too, and isn't in the spread."}, "known_errors": ["Against measurements on small molecules, ωB97M-V missed three of our five marks. Its reaction enthalpies are off by 7 kJ/mol on average (8%) in 27 cases with no transition metal, which passed, and by 20 (24%) in 14 with one, which missed. Its 16 rates of abstraction are off threefold on average, which passed. Its 12 other rates are off twentyfold, and their changes between like cases by 106%, which missed. The worst are its only two of transition metals: Ti(NMe2)4 with NH3 is ten million times too slow, for no known reason, and Fe(CO)4 with H2, which changes spin, 20,000 times too fast. Its 20 activation energies are off by 7 kJ/mol (42%), which missed. In that order CCSD(T), which lacks that Ti case, is off by 6%, 16%, elevenfold, eightfold and 21%. Four more cases have no calculated rate. Nearly all the rates are of silanes and germanes, and none is of Mo, W, Ru, Rh or Ir, nor of an exchange between centres, a silylation, an addition to an oxo or a transfer of O.", "In 47 random cases with a rate, most of them small, a separate search from other random starts gave one over ten times higher in 1 (2%), by 300,000 times, and over ten times lower in 2.", "DFT refines only the potential's lowest saddle for a stage, unless that fails. "], "molecules": {"CoCl2": {"spin": "quartet", "reacting_bonds": ["Co–Cl 2.09 Å, order 1.13"], "charges_e": ["Co +0.44"], "dipole_D": 0.0, "symmetry_number": 2}, "SiH3": {"spin": "doublet", "dipole_D": 0.01, "symmetry_number": 3}, "CoCl": {"spin": "triplet", "charges_e": ["Co +0.31"], "dipole_D": 5.57, "symmetry_number": 1}, "SiH3Cl": {"spin": "singlet", "reacting_bonds": ["Si–Cl 2.05 Å, order 1.13"], "charges_e": ["Si +0.34"], "dipole_D": 1.34, "symmetry_number": 3}}, "reaction_enthalpy_at_298_K_kJ_mol": {"ωB97M-V": -70.3, "PW6B95-D3(BJ)": -59.8, "PBE0-D3(BJ)": -46.2, "r²SCAN-D4": -33.0, "CCSD(T)": -35.1, "range": "37.3 kJ/mol, 76% of their mean size", "signs": "agree"}, "of_which_zero_point_kJ_mol": 9.7, "reaction_entropy_at_298_K_J_mol_K": -7.9, "ωB97M-V_reaction_free_energy_at_1_bar_kJ_mol": {"100 °C": -67.8, "200 °C": -67.5, "300 °C": -67.2, "400 °C": -66.9}, "paths": [{"whole_spin": "triplet", "tries": 360, "path": "The lowest found. A lower one may exist.", "stages": [{"saddle_between": "the reactants' complex and an intermediate with both the old and the new bonds, by descents in DFT", "imaginary_mode_cm-1": "126i", "enthalpy_over_the_free_reactants_at_298_K_kJ_mol": {"ωB97M-V": -132.1, "PW6B95-D3(BJ)": -135.6, "PBE0-D3(BJ)": -130.3, "r²SCAN-D4": -147.6, "CCSD(T)": -130.3, "range": "17.3 kJ/mol, 13% of their mean size", "signs": "agree"}, "of_which_zero_point_kJ_mol": 10.6, "entropy_at_298_K_J_mol_K": -144.1, "parting": ["Co–Cl 2.13 Å, order 0.74"], "forming": ["Si–Cl 2.46 Å, order 0.49"], "other_bonds_between_the_two": ["Co–Si 2.40 Å, order 0.59"], "charge_on_the_first_reactants_atoms_e": -0.15, "spin_on_them": 2.12, "structure_Å": "Co 0.00 0.00 0.00; Cl 0.28 0.16 -2.11; Cl -0.24 0.09 2.09; Si 1.61 1.64 -0.67; H 2.28 1.54 0.66; H 0.79 2.86 -0.79; H 2.66 1.55 -1.71"}], "lowest_complexes_found": [{"what": "the products' complex", "enthalpy_over_the_free_reactants_at_298_K_kJ_mol": {"ωB97M-V": -176.2, "PW6B95-D3(BJ)": -173.4, "PBE0-D3(BJ)": -167.8, "r²SCAN-D4": -180.3, "range": "12.5 kJ/mol, 7% of their mean size", "signs": "agree"}, "entropy_at_298_K_J_mol_K": -141.4, "parting": ["Co–Cl 3.73 Å, order 0.02"], "forming": ["Si–Cl 2.03 Å, order 1.21"], "other_bonds_between_the_two": ["Co–Si 2.22 Å, order 0.64", "Co–H 1.77 Å, order 0.30", "Co–H 1.77 Å, order 0.30"], "charge_on_the_first_reactants_atoms_e": -0.27, "spin_on_them": 1.96}, {"what": "the reactants' complex", "enthalpy_over_the_free_reactants_at_298_K_kJ_mol": {"ωB97M-V": -133.2, "PW6B95-D3(BJ)": -137.2, "PBE0-D3(BJ)": -133.1, "r²SCAN-D4": -156.2, "range": "23.1 kJ/mol, 17% of their mean size", "signs": "agree"}, "entropy_at_298_K_J_mol_K": -131.3, "parting": ["Co–Cl 2.10 Å, order 0.92"], "forming": ["Si–Cl 2.86 Å, order 0.20"], "other_bonds_between_the_two": ["Co–Si 2.34 Å, order 0.70"], "charge_on_the_first_reactants_atoms_e": -0.14, "spin_on_them": 2.18}]}], "rates": {"°C": [100, 200, 300, 400], "log10_rate_constant_cm3_per_molecule_and_s": {"ωB97M-V": [-9.4, -9.3, -9.3, -9.2], "PW6B95-D3(BJ)": [-9.4, -9.3, -9.3, -9.2], "PBE0-D3(BJ)": [-9.4, -9.3, -9.3, -9.2], "r²SCAN-D4": [-9.4, -9.3, -9.3, -9.2], "CCSD(T)": [-9.4, -9.3, -9.3, -9.2], "range": [0.0, 0.0, 0.0, 0.0]}, "ωB97M-V_log10_chance_per_collision": [0.0, 0.0, 0.0, 0.0], "ωB97M-V_limited_at_300_°C_by": "the reactants' meeting, so this is only a ceiling, and the need to line up can make the real rate far lower", "ωB97M-V_tunnelling_factor_at_the_highest_saddle": [1.0, 1.0, 1.0, 1.0]}, "doubts": ["Some of these results are doubtful; see the notes after them."], "notes_on_the_results": {"doubts": ["CCSD(T) is unsure for CoCl, whose T1 diagnostic is 0.055.", "In DFT the triplet path stops at an intermediate, and the rest of the way wasn't followed, so a higher saddle may have been missed.", "Its highest saddle lies below the free reactants in electronic energy, where transition-state theory overstates the rate. No barrier was sought on the way into the complex before it."]}, "run_times": ["search over shapes, conformers and spins, with the learned potential OrbMol-v2, 4 runs (2 to 5 atoms): 10 to 12 s each on 4 vCPUs (AMD EPYC, Intel Xeon).", "ωB97X-D3(BJ) relaxations and vibrations, and single points in four functionals, in PySCF, 2 runs (2 to 3 atoms): 68 to 1,022 s each on 16 vCPUs (AMD EPYC).", "ωB97X-D3(BJ) relaxations and vibrations, and single points in four functionals, in PySCF, 2 runs (4 to 5 atoms): 22 to 37 s each on 4 vCPUs (AMD EPYC).", "search for a reaction's path, with the learned potential OrbMol-v2, 2 runs (7 atoms): 131 to 407 s each on 16 vCPUs (AMD EPYC).", "ωB97X-D3(BJ) saddle search and vibrations, and single points in four functionals, in PySCF (7 atoms): 1,520 s on 8 vCPUs (AMD EPYC).", "ωB97X-D3(BJ) relaxation of a complex, its vibrations, and single points in four functionals, in PySCF, 2 runs (7 atoms): 393 to 613 s each on 8 vCPUs (AMD EPYC).", "CCSD(T) in a triple-zeta basis, and MP2 in that and a quadruple-zeta one, in PySCF (7 atoms): 1,448 s on 16 vCPUs (AMD EPYC).", "CCSD(T) in a triple-zeta basis, and MP2 in that and a quadruple-zeta one, in PySCF (3 atoms): 379 s on 8 vCPUs (AMD EPYC).", "CCSD(T) in a triple-zeta basis, and MP2 in that and a quadruple-zeta one, in PySCF, 3 runs (2 to 5 atoms): 16 to 326 s each on 4 vCPUs (AMD EPYC)."]}